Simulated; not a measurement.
{"material": "P6₃/mmc Mg(0001) on F-43m BAs(110)", "family": "metals on semiconductors and insulators", "design": {"substrate": "BAs", "film": "Mg", "fit": 1}, "method": "One abrupt interface between two stoichiometric slabs in vacuum, at 0 K, with the film strained to the substrate. Indices are on the axes of each space group's standard setting. Each crystal was relaxed beforehand in r²SCAN+rVV10 in VASP. The learned potential PET-MAD ranked its faces and endings, and with D3 chose the arrangement, and but for magnetic metals and some other magnets set the film's thinning and inner displacements and each slab's far face, which DFT holds as they are. r²SCAN+rVV10 in our DFT code (PAW, 480 eV, dipole correction) relaxed up to 6 Å on each side of the interface, and the same atoms of each slab alone, for up to three pairs of endings. The values are those of the pair with the highest work of separation less the cost of its two cuts, which is the potential's less what the bare slabs gain in DFT. Band edges are those of the unstrained bulk crystals in HSE06, plus any spin–orbit shift from r²SCAN in VASP, lined up by the atoms' potentials in each slab's middle, and followed to the interface along any field there.", "check_against_measurements": {"summary": "The barriers were compared with published measurements on 249 pairs, whatever face was measured and with a pair's two barriers related by its measured gap, and were 0.45 eV off for electrons and 0.53 for holes (root mean square), with the largest misses on wide gaps. Their differences between two substrates under one metal beat predicting none, though for electrons only narrowly without the gaps of over 5 eV, but those between two metals on one substrate didn't: they were 0.44 eV off against 0.38, though 70% of those measured at 0.2 eV or more had the right sign. The works were compared with those of 62 pairs, mostly from liquid drops on ceramics or glass and then raised by 28% (the median by which the solid metals' calculated surface energies exceed their liquids' measured surface tensions), and were 0.76 J/m² too high on average, most of all on nitrides, SiC and diamond, and their differences were worse than predicting none (1.04 against 0.54 J/m²). The dipole is unchecked. Where two metals' barriers were calculated to differ by 0.65 eV or more, the measured difference was typically a third of that, so a ranking of metals is the calculation's, and may not hold in real contacts. The 25 electron barriers that were calculated at 0.6 eV or less, with 1.5 eV or more for holes, were 0.5 eV too low on average. About a fifth of the library was added after this comparison: most of its magnets, ordered alloys and semimetals, every crystal of over 24 atoms, and those with Pr, Nd or a noble gas. Eleven electron barriers with those metals, seven of them Cr's, were then 0.77 eV off, or 0.43 without Cr on BN, which was 2.2 eV too low. Three more were stopped unfinished.", "properties": {"electron barrier": {"bar": "missed, with an error in a change of substrate of 0.63 eV, against a bar of 0.40 and 1.31 for predicting no change", "least_change_taken_as_resolved": "0.65 eV"}, "hole barrier": {"bar": "missed, with an error in a change of substrate of 0.80 eV, against a bar of 0.40 and 1.71 for predicting no change", "least_change_taken_as_resolved": "0.8 eV"}}, "failed": {"a barrier's change between two metals on one substrate": "an error of 0.44 eV, against a bar of 0.40 and 0.38 for predicting no change", "work of separation": "an error in a change of 1.04 J/m², against a bar of 0.45 and 0.54 for predicting no change"}}, "known_limit": "Against measurements of liquid metals on crystals with a gap, this method's works of separation did worse than predicting no change. They are those of ideal, clean faces, and can be many times the measured ones, above all on diamond, SiC and nitrides. Our DFT code often warns that a k-mesh, which is shifted off Γ, lacks the crystal's symmetry. For 107 bulk crystals with that warning, the HSE06 gaps were within 0.1 eV of VASP's. Its effect on the slabs is untested.", "warnings": ["Nothing tests how far the two crystals would react in time, or whether this interface could be grown. Other faces, endings or oxygen contents can give very different values."], "substrate": {"formula": "BAs", "space_group": "F-43m", "lattice_lengths_A": [4.78, 4.78, 4.78], "face": "(110)", "cells_in_the_ending": 1, "outer_planes_before_relaxing": "BAs, BAs at 1.7 Å", "on_the_relaxed_bare_face": "each element's outermost atom lies at a depth of 0.0 Å for As and 0.5 Å for B", "hse06_gap_eV": 1.75, "r2scan_rvv10_gap_without_spin_orbit_coupling_eV": 1.34, "spin_orbit_coupling_included": true, "bare_ionisation_energy_eV": 5.45, "bare_electron_affinity_eV": 3.69}, "film": {"formula": "Mg", "space_group": "P6_3/mmc", "lattice_lengths_A": [3.142, 3.142, 5.236], "face": "(0001)", "cells_in_the_ending": 1, "outer_planes_before_relaxing": "Mg, Mg at 2.6 Å", "note": "The lattice lengths are the unstrained crystal's, and the bare levels the strained film's.", "bare_work_function_eV": 3.89}, "fit": "13 cells of Mg(0001) on 7 of BAs(110), with [5-4-10] along [1-11], in 113.1 Å² and 261 atoms; the film is strained by +2.4% and −0.6% in the plane and −0.3% along its normal", "values": {"electron_barrier_eV": 1.27, "hole_barrier_eV": 0.49, "work_of_separation_J_per_m2": 1.67, "shortest_distance_across_A": 2.37, "interface_dipole_eV": -1.07}, "standard_errors": {}, "definitions": {"electron_barrier_eV": "The substrate's conduction edge less the Fermi level.", "hole_barrier_eV": "The Fermi level less the substrate's valence edge.", "work_of_separation_J_per_m2": "The energy to part the interface into two relaxed slabs, with the film still strained.", "shortest_distance_across_A": "The shortest distance between an atom of the substrate and one of the film.", "interface_dipole_eV": "How far joining raises the film's levels against the substrate's, from where a common vacuum level puts them."}, "search": ["the learned potential PET-MAD, with D3's dispersion, relaxed 32 placings, and has a work of separation of 1.81 J/m² for this one", "BAs ends, before relaxing and in one cell of its face, in BAs, BAs at 1.7 Å", "Mg ends, before relaxing and in one cell of its face, in Mg, Mg at 2.6 Å"], "other_endings": [], "bonding": "shortest distance across 2.37 Å (Mg–B, the film's atom first); contacts within 1.17 times their covalent radii and 0.7 Å of both atoms' shortest: Mg–B 11.5 per nm² at 2.37–2.59 Å, Mg–As 17.7 per nm² at 2.64–3.01 Å", "structure": {"cell_A": [[-6.761, 4.78, 0.0], [-10.141, -9.561, 0.0], [0.0, 0.0, 48.0]], "symbols": "B As B As B As B As B As B As B As B As B As B As B As B As B As B As B As B As B As B As B As B As B As B As B As B As B As B As B As B As B As B As B As B As B As B As B As B As B As B As B As B As B As B As B As B As B As B As B As B As B As B As B As B As B As B As B As B As B As B As B As B As B As B As B As B As B As B As B As B As B As B As B As B As B As B As B As B As B As B As B As B As B As B As B As B As B As B As B As B As B As B As B As B As B As B As B As B As B As B As Mg Mg Mg Mg Mg Mg Mg Mg Mg Mg Mg Mg Mg Mg Mg Mg Mg Mg Mg Mg Mg Mg Mg Mg Mg Mg Mg Mg Mg Mg Mg Mg Mg Mg Mg Mg Mg Mg Mg Mg Mg Mg Mg Mg Mg Mg Mg Mg Mg Mg Mg Mg Mg Mg Mg Mg Mg Mg Mg Mg Mg Mg Mg Mg Mg", "substrate_atoms": 196, "positions_from_the_learned_potential_A": [[-11.83, -2.66, 7.35], [-13.52, -3.66, 6.82], [-6.76, -4.79, 8.65], [-11.83, -1.17, 8.66], [-11.83, -2.4, 10.37], [-13.52, -3.59, 10.35], [-13.52, -4.78, 12.04], [-11.83, -1.2, 12.04], [-11.83, -2.39, 13.73], [-13.52, -3.59, 13.73], [-13.52, -4.78, 15.42], [-11.83, -1.2, 15.42], [-11.83, -2.39, 17.11], [-13.52, -3.59, 17.11], [-6.76, -4.78, 18.8], [-11.83, -1.2, 18.8], [-11.83, -2.39, 20.49], [-13.52, -3.59, 20.49], [-13.52, -4.78, 22.18], [-11.83, -1.2, 22.18], [-11.83, -2.39, 23.87], [-13.52, -3.59, 23.87], [-13.53, -4.78, 25.56], [-11.84, -1.19, 25.54], [-11.84, -2.38, 27.22], [-13.54, -3.56, 27.26], [-13.58, -4.71, 28.98], [-11.84, -1.2, 28.93], [-8.45, -2.66, 7.35], [-10.14, -3.66, 6.82], [-10.14, -0.0, 8.65], [-8.45, -1.17, 8.66], [-8.45, -2.4, 10.37], [-10.14, -3.59, 10.35], [-10.14, -4.78, 12.04], [-8.45, -1.2, 12.04], [-8.45, -2.39, 13.73], [-10.14, -3.59, 13.73], [-10.14, -4.78, 15.42], [-8.45, -1.2, 15.42], [-8.45, -2.39, 17.11], [-10.14, -3.59, 17.11], [-10.14, -0.0, 18.8], [-8.45, -1.2, 18.8], [-8.45, -2.39, 20.49], [-10.14, -3.59, 20.49], [-10.14, -4.78, 22.18], [-8.45, -1.2, 22.18], [-8.45, -2.39, 23.87], [-10.14, -3.59, 23.87], [-10.15, -4.78, 25.56], [-8.45, -1.19, 25.53], [-8.44, -2.4, 27.18], [-10.15, -3.56, 27.24], [-10.19, -4.67, 28.96], [-8.41, -1.27, 28.9], [-8.45, 2.12, 7.35], [-10.14, 1.12, 6.82], [-3.38, -0.0, 8.65], [-1.69, -1.17, 8.66], [-8.45, 2.38, 10.37], [-10.14, 1.19, 10.35], [-10.14, 0.0, 12.04], [-1.69, -1.2, 12.04], [-8.45, 2.39, 13.73], [-10.14, 1.2, 13.73], [-10.14, 0.0, 15.42], [-1.69, -1.2, 15.42], [-8.45, 2.39, 17.11], [-10.14, 1.2, 17.11], [-3.38, -0.0, 18.8], [-1.69, -1.2, 18.8], [-8.45, 2.39, 20.49], [-10.14, 1.2, 20.49], [-10.14, 0.0, 22.18], [-1.69, -1.2, 22.18], [-8.45, 2.39, 23.87], [-10.14, 1.2, 23.87], [-10.14, -0.01, 25.55], [-1.69, -1.2, 25.55], [-8.44, 2.35, 27.2], [-10.13, 1.17, 27.26], [-10.08, -0.0, 28.95], [-1.68, -1.27, 28.91], [-5.07, -2.66, 7.35], [-6.76, -3.66, 6.82], [-6.76, -0.0, 8.65], [-5.07, -1.17, 8.66], [-5.07, -2.4, 10.37], [-6.76, -3.59, 10.35], [-6.76, -4.78, 12.04], [-5.07, -1.2, 12.04], [-5.07, -2.39, 13.73], [-6.76, -3.59, 13.73], [-6.76, -4.78, 15.42], [-5.07, -1.2, 15.42], [-5.07, -2.39, 17.11], [-6.76, -3.59, 17.11], [-6.76, -0.0, 18.8], [-5.07, -1.2, 18.8], [-5.07, -2.39, 20.49], [-6.76, -3.59, 20.49], [-6.76, -4.78, 22.18], [-5.07, -1.2, 22.18], [-5.07, -2.39, 23.87], [-6.76, -3.59, 23.87], [-6.76, -4.79, 25.55], [-5.06, -1.2, 25.54], [-5.05, -2.42, 27.19], [-6.75, -3.58, 27.24], [-6.75, -4.69, 28.96], [-5.05, -1.25, 28.88], [-5.07, 2.12, 7.35], [-6.76, 1.12, 6.82], [-6.76, 4.78, 8.65], [-15.21, -5.95, 8.66], [-5.07, 2.38, 10.37], [-6.76, 1.19, 10.35], [-6.76, 0.0, 12.04], [-5.07, 3.59, 12.04], [-5.07, 2.39, 13.73], [-6.76, 1.2, 13.73], [-6.76, 0.0, 15.42], [-15.21, -5.98, 15.42], [-5.07, 2.39, 17.11], [-6.76, 1.2, 17.11], [-16.9, -4.78, 18.8], [-15.21, -5.98, 18.8], [-5.07, 2.39, 20.49], [-6.76, 1.2, 20.49], [-6.76, 0.0, 22.18], [-15.21, -5.98, 22.18], [-5.07, 2.39, 23.87], [-6.76, 1.2, 23.87], [-6.75, -0.02, 25.54], [-15.21, -5.98, 25.55], [-5.07, 2.36, 27.22], [-6.76, 1.17, 27.24], [-6.72, -0.0, 28.93], [-5.09, 3.55, 28.92], [-11.83, -7.44, 7.35], [-3.38, 1.12, 6.82], [-13.52, -4.79, 8.65], [-11.83, -5.95, 8.66], [-11.83, -7.18, 10.37], [-3.38, 1.19, 10.35], [-3.38, 0.0, 12.04], [-11.83, -5.98, 12.04], [-11.83, -7.17, 13.73], [-3.38, 1.2, 13.73], [-3.38, 0.0, 15.42], [-11.83, -5.98, 15.42], [-11.83, -7.17, 17.11], [-3.38, 1.2, 17.11], [-13.52, -4.78, 18.8], [-11.83, -5.98, 18.8], [-11.83, -7.17, 20.49], [-3.38, 1.2, 20.49], [-3.38, 0.0, 22.18], [-11.83, -5.98, 22.18], [-11.83, -7.17, 23.87], [-3.38, 1.2, 23.87], [-3.37, -0.01, 25.55], [-11.84, -5.97, 25.56], [-11.84, -7.18, 27.23], [-3.38, 1.18, 27.26], [-3.36, -0.0, 28.97], [-11.87, -5.96, 28.92], [-8.45, -7.44, 7.35], [-10.14, -8.44, 6.82], [-10.14, -4.79, 8.65], [-8.45, -5.95, 8.66], [-8.45, -7.18, 10.37], [-10.14, -8.37, 10.35], [0.0, 0.0, 12.04], [-8.45, -5.98, 12.04], [-8.45, -7.17, 13.73], [-10.14, -8.37, 13.73], [0.0, 0.0, 15.42], [-8.45, -5.98, 15.42], [-8.45, -7.17, 17.11], [-10.14, -8.37, 17.11], [-10.14, -4.78, 18.8], [-8.45, -5.98, 18.8], [-8.45, -7.17, 20.49], [-10.14, -8.37, 20.49], [0.0, 0.0, 22.18], [-8.45, -5.98, 22.18], [-8.45, -7.17, 23.87], [-10.14, -8.37, 23.87], [-6.76, 4.77, 25.56], [-8.46, -5.97, 25.55], [-8.47, -7.16, 27.23], [-10.15, -8.36, 27.27], [-10.16, -9.53, 28.98], [-8.49, -5.93, 28.92], [-3.06, -1.92, 41.18], [-9.68, 1.05, 38.57], [-3.06, -1.92, 35.99], [-9.67, 1.16, 33.48], [-3.35, -1.66, 30.97], [-6.7, 3.23, 41.18], [-6.56, 1.42, 38.57], [-6.7, 3.23, 35.99], [-6.59, 1.45, 33.34], [-6.77, 3.56, 31.08], [-4.88, 0.66, 41.18], [-4.74, -1.16, 38.57], [-4.88, 0.66, 35.99], [-4.9, -1.11, 33.41], [-5.06, 1.03, 30.5], [-8.78, -8.17, 41.18], [-15.4, -5.2, 38.57], [-8.78, -8.17, 35.99], [-15.37, -5.23, 33.5], [-8.7, -8.19, 30.53], [-13.72, -5.96, 41.18], [-3.44, 1.78, 38.57], [-13.72, -5.96, 35.99], [-3.47, 1.72, 33.33], [-13.65, -5.86, 31.1], [-1.76, 1.03, 41.18], [-1.62, -0.79, 38.57], [-1.76, 1.03, 35.99], [-1.71, -0.77, 33.46], [-1.8, 1.2, 30.49], [-12.42, -3.02, 41.18], [-12.28, -4.84, 38.57], [-12.42, -3.02, 35.99], [-12.2, -4.86, 33.48], [-12.41, -3.23, 30.65], [-10.6, -5.59, 41.18], [-10.46, -7.41, 38.57], [-10.6, -5.59, 35.99], [-10.47, -7.55, 33.35], [-10.39, -5.66, 31.12], [-11.12, -0.08, 41.18], [-10.98, -1.89, 38.57], [-11.12, -0.08, 35.99], [-11.04, -1.94, 33.39], [-10.98, 0.04, 31.13], [-9.3, -2.65, 41.18], [-9.16, -4.47, 38.57], [-9.3, -2.65, 35.99], [-9.09, -4.45, 33.49], [-9.45, -2.94, 30.7], [-7.48, -5.22, 41.18], [-14.1, -2.26, 38.57], [-7.48, -5.23, 35.99], [-14.13, -2.4, 33.41], [-7.25, -5.34, 31.19], [-8.0, 0.29, 41.18], [-7.86, -1.53, 38.57], [-8.0, 0.29, 35.99], [-7.98, -1.46, 33.26], [-8.16, 0.83, 30.62], [-6.18, -2.28, 41.18], [-6.04, -4.1, 38.57], [-6.18, -2.28, 35.99], [-6.01, -4.02, 33.51], [-6.45, -2.59, 30.67]], "relaxed_positions_A": [[-11.83, -2.66, 7.35], [-13.52, -3.66, 6.82], [-6.76, -4.79, 8.65], [-11.83, -1.17, 8.66], [-11.83, -2.4, 10.37], [-13.52, -3.59, 10.35], [-13.52, -4.78, 12.04], [-11.83, -1.2, 12.04], [-11.83, -2.39, 13.73], [-13.52, -3.59, 13.73], [-13.52, -4.78, 15.42], [-11.83, -1.2, 15.42], [-11.83, -2.39, 17.11], [-13.52, -3.59, 17.11], [-6.76, -4.78, 18.8], [-11.83, -1.2, 18.8], [-11.83, -2.39, 20.49], [-13.52, -3.59, 20.49], [-13.52, -4.78, 22.18], [-11.83, -1.2, 22.18], [-11.83, -2.39, 23.87], [-13.52, -3.59, 23.87], [-13.53, -4.78, 25.57], [-11.83, -1.19, 25.55], [-11.84, -2.38, 27.22], [-13.54, -3.57, 27.27], [-13.56, -4.71, 29.0], [-11.85, -1.19, 28.93], [-8.45, -2.66, 7.35], [-10.14, -3.66, 6.82], [-10.14, -0.0, 8.65], [-8.45, -1.17, 8.66], [-8.45, -2.4, 10.37], [-10.14, -3.59, 10.35], [-10.14, -4.78, 12.04], [-8.45, -1.2, 12.04], [-8.45, -2.39, 13.73], [-10.14, -3.59, 13.73], [-10.14, -4.78, 15.42], [-8.45, -1.2, 15.42], [-8.45, -2.39, 17.11], [-10.14, -3.59, 17.11], [-10.14, 0.0, 18.8], [-8.45, -1.2, 18.8], [-8.45, -2.39, 20.49], [-10.14, -3.59, 20.49], [-10.14, -4.78, 22.18], [-8.45, -1.2, 22.18], [-8.45, -2.39, 23.87], [-10.14, -3.59, 23.87], [-10.15, -4.78, 25.57], [-8.45, -1.19, 25.54], [-8.45, -2.4, 27.2], [-10.16, -3.57, 27.26], [-10.18, -4.7, 28.98], [-8.42, -1.26, 28.91], [-8.45, 2.12, 7.35], [-10.14, 1.12, 6.82], [-3.38, -0.0, 8.65], [-1.69, -1.17, 8.66], [-8.45, 2.38, 10.37], [-10.14, 1.19, 10.35], [-10.14, 0.0, 12.04], [-1.69, -1.2, 12.04], [-8.45, 2.39, 13.73], [-10.14, 1.2, 13.73], [-10.14, 0.0, 15.42], [-1.69, -1.2, 15.42], [-8.45, 2.39, 17.11], [-10.14, 1.2, 17.11], [-3.38, 0.0, 18.8], [-1.69, -1.2, 18.8], [-8.45, 2.39, 20.49], [-10.14, 1.2, 20.49], [-10.14, 0.0, 22.18], [-1.69, -1.2, 22.18], [-8.45, 2.39, 23.87], [-10.14, 1.2, 23.87], [-10.14, -0.01, 25.56], [-1.69, -1.2, 25.56], [-8.45, 2.36, 27.21], [-10.13, 1.17, 27.28], [-10.09, -0.01, 28.98], [-1.68, -1.25, 28.92], [-5.07, -2.66, 7.35], [-6.76, -3.66, 6.82], [-6.76, -0.0, 8.65], [-5.07, -1.17, 8.66], [-5.07, -2.4, 10.37], [-6.76, -3.59, 10.35], [-6.76, -4.78, 12.04], [-5.07, -1.2, 12.04], [-5.07, -2.39, 13.73], [-6.76, -3.59, 13.73], [-6.76, -4.78, 15.42], [-5.07, -1.2, 15.42], [-5.07, -2.39, 17.11], [-6.76, -3.59, 17.11], [-6.76, 0.0, 18.8], [-5.07, -1.2, 18.8], [-5.07, -2.39, 20.49], [-6.76, -3.59, 20.49], [-6.76, -4.78, 22.18], [-5.07, -1.2, 22.18], [-5.07, -2.39, 23.87], [-6.76, -3.59, 23.87], [-6.76, -4.79, 25.56], [-5.06, -1.2, 25.55], [-5.06, -2.42, 27.21], [-6.76, -3.59, 27.25], [-6.76, -4.71, 28.98], [-5.06, -1.23, 28.89], [-5.07, 2.12, 7.35], [-6.76, 1.12, 6.82], [-6.76, 4.78, 8.65], [-15.21, -5.95, 8.66], [-5.07, 2.38, 10.37], [-6.76, 1.19, 10.35], [-6.76, 0.0, 12.04], [-5.07, 3.59, 12.04], [-5.07, 2.39, 13.73], [-6.76, 1.2, 13.73], [-6.76, 0.0, 15.42], [-15.21, -5.98, 15.42], [-5.07, 2.39, 17.11], [-6.76, 1.2, 17.11], [-16.9, -4.78, 18.8], [-15.21, -5.98, 18.8], [-5.07, 2.39, 20.49], [-6.76, 1.2, 20.49], [-6.76, 0.0, 22.18], [-15.21, -5.98, 22.18], [-5.07, 2.39, 23.87], [-6.76, 1.2, 23.87], [-6.76, -0.01, 25.55], [-15.21, -5.98, 25.56], [-5.08, 2.37, 27.22], [-6.76, 1.17, 27.25], [-6.73, 0.0, 28.95], [-5.09, 3.56, 28.93], [-11.83, -7.44, 7.35], [-3.38, 1.12, 6.82], [-13.52, -4.79, 8.65], [-11.83, -5.95, 8.66], [-11.83, -7.18, 10.37], [-3.38, 1.19, 10.35], [-3.38, 0.0, 12.04], [-11.83, -5.98, 12.04], [-11.83, -7.17, 13.73], [-3.38, 1.2, 13.73], [-3.38, 0.0, 15.42], [-11.83, -5.98, 15.42], [-11.83, -7.17, 17.11], [-3.38, 1.2, 17.11], [-13.52, -4.78, 18.8], [-11.83, -5.98, 18.8], [-11.83, -7.17, 20.49], [-3.38, 1.2, 20.49], [-3.38, 0.0, 22.18], [-11.83, -5.98, 22.18], [-11.83, -7.17, 23.87], [-3.38, 1.2, 23.87], [-3.38, -0.01, 25.56], [-11.84, -5.97, 25.56], [-11.84, -7.18, 27.23], [-3.38, 1.18, 27.27], [-3.37, 0.01, 28.99], [-11.87, -5.96, 28.92], [-8.45, -7.44, 7.35], [-10.14, -8.44, 6.82], [-10.14, -4.79, 8.65], [-8.45, -5.95, 8.66], [-8.45, -7.18, 10.37], [-10.14, -8.37, 10.35], [0.0, 0.0, 12.04], [-8.45, -5.98, 12.04], [-8.45, -7.17, 13.73], [-10.14, -8.37, 13.73], [0.0, 0.0, 15.42], [-8.45, -5.98, 15.42], [-8.45, -7.17, 17.11], [-10.14, -8.37, 17.11], [-10.14, -4.78, 18.8], [-8.45, -5.98, 18.8], [-8.45, -7.17, 20.49], [-10.14, -8.37, 20.49], [0.0, 0.0, 22.18], [-8.45, -5.98, 22.18], [-8.45, -7.17, 23.87], [-10.14, -8.37, 23.87], [-6.76, 4.78, 25.57], [-8.46, -5.97, 25.56], [-8.47, -7.16, 27.23], [-10.15, -8.36, 27.28], [-10.16, -9.52, 29.0], [-8.49, -5.94, 28.92], [-3.02, -1.86, 41.24], [-9.64, 1.1, 38.63], [-3.02, -1.86, 36.05], [-9.63, 1.17, 33.52], [-3.34, -1.61, 31.01], [-6.66, 3.29, 41.24], [-6.52, 1.47, 38.63], [-6.66, 3.28, 36.05], [-6.56, 1.48, 33.38], [-6.76, 3.61, 31.13], [-4.84, 0.71, 41.24], [-4.7, -1.11, 38.63], [-4.84, 0.71, 36.05], [-4.87, -1.11, 33.47], [-5.06, 1.06, 30.53], [-8.74, -8.11, 41.24], [-15.36, -5.15, 38.63], [-8.74, -8.11, 36.05], [-15.35, -5.16, 33.56], [-8.71, -8.15, 30.58], [-13.68, -5.91, 41.24], [-3.4, 1.84, 38.63], [-13.68, -5.91, 36.05], [-3.44, 1.76, 33.38], [-13.66, -5.8, 31.16], [-1.72, 1.08, 41.24], [-1.58, -0.74, 38.63], [-1.72, 1.08, 36.05], [-1.68, -0.73, 33.52], [-1.81, 1.23, 30.54], [-12.38, -2.97, 41.24], [-12.24, -4.78, 38.63], [-12.38, -2.97, 36.05], [-12.18, -4.81, 33.56], [-12.4, -3.18, 30.71], [-10.56, -5.54, 41.24], [-10.42, -7.36, 38.63], [-10.56, -5.54, 36.05], [-10.43, -7.49, 33.43], [-10.45, -5.6, 31.18], [-11.08, -0.02, 41.24], [-10.94, -1.84, 38.63], [-11.08, -0.02, 36.05], [-10.99, -1.93, 33.45], [-10.96, 0.0, 31.18], [-9.26, -2.6, 41.24], [-9.12, -4.41, 38.63], [-9.26, -2.6, 36.05], [-9.06, -4.43, 33.56], [-9.42, -2.95, 30.74], [-7.44, -5.17, 41.24], [-14.06, -2.21, 38.63], [-7.44, -5.17, 36.05], [-14.07, -2.35, 33.49], [-7.29, -5.33, 31.23], [-7.96, 0.34, 41.24], [-7.82, -1.47, 38.63], [-7.96, 0.34, 36.05], [-7.95, -1.47, 33.3], [-8.16, 0.86, 30.64], [-6.14, -2.23, 41.24], [-6.0, -4.05, 38.63], [-6.14, -2.23, 36.05], [-5.98, -4.02, 33.55], [-6.42, -2.62, 30.68]], "largest_force_eV_per_A": 0.017}, "run_times": ["structure search with the learned potential PET-MAD and D3 (261 atoms): 481 s on 16 vCPUs (AMD EPYC).", "r²SCAN+rVV10 potentials and edges of a bulk crystal in our DFT code (2 atoms): 4 s on 16 vCPUs (AMD EPYC).", "HSE06 band edges of a bulk crystal in our DFT code (2 atoms): 8 s on 16 vCPUs (Intel Xeon).", "r²SCAN+rVV10 relaxation of a slab in our DFT code, 3 runs (65 to 261 atoms): 21 to 870 s each on 16 vCPUs (AMD EPYC).", "r²SCAN+rVV10 single point of a slab in our DFT code, 3 runs (65 to 261 atoms): 29 to 467 s each on 16 vCPUs (AMD EPYC)."]}